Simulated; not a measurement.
{"material": "amorphous Si₈₅Al₈Ti₇ oxide", "family": "silicate, aluminate and oxynitride glasses", "design": {"Al": 8, "Mg": 0, "Sr": 0, "La": 0, "Y": 0, "Sc": 0, "Ta": 0, "Ti": 7, "nitrogen": 0}, "nominal_atomic_percent": {"Si": 28.72, "Al": 2.7, "Ti": 2.37, "O": 66.22}, "method": "One small cell of this glass, which a learned potential quenched from the melt. r²SCAN in the DFT code relaxed the atoms without spin, in a cell whose volume the potential had set, and HSE06 was run on the result. A gap lies between a cell's highest filled and lowest empty levels at Γ, so tail and defect states count. The formation energy is from the elements' crystals and O₂ and N₂ molecules, with no correction. The quench is many orders of magnitude faster than any real melt's, and the glass has no hydrogen or pores, so a deposited film may be denser or lighter. This composition may crystallise or unmix when it is really melted.", "check_against_measurements": "None of these values has been checked against measurements.", "atoms_in_the_cell": {"Al": 2, "O": 53, "Si": 23, "Ti": 2}, "shows_crystalline_order": false, "formation_energy_ev_per_atom": -2.928, "r2scan_gap_ev": 3.23, "hse06_gap_ev": 4.648, "relaxation": {"converged": true, "steps": 8, "energy_change_ev": -0.083, "largest_force_left_ev_per_angstrom": 0.016}, "structure_from_the_learned_potential": {"cubic_cell_side_angstrom": 10.71, "positions_angstrom": {"Al": [[7.107, 1.006, 9.775], [2.234, 5.738, 9.784]], "O": [[10.474, 6.636, 3.17], [3.93, 10.115, 3.508], [8.955, 4.87, 9.906], [0.079, 8.763, 1.693], [0.645, 8.816, 9.775], [7.8, 1.52, 8.238], [5.085, 3.91, 10.475], [2.829, 1.296, 7.265], [3.05, 9.542, 1.073], [9.174, 6.773, 0.785], [7.149, 3.608, 2.079], [0.274, 2.738, 9.888], [5.676, 8.788, 2.171], [6.577, 5.972, 0.241], [9.702, 3.516, 1.306], [7.965, 1.75, 0.369], [1.139, 9.858, 7.423], [9.549, 2.752, 6.497], [3.813, 9.754, 8.028], [7.377, 9.993, 9.952], [10.608, 4.411, 4.567], [1.897, 0.419, 9.463], [0.957, 0.797, 0.931], [0.06, 7.475, 7.519], [4.638, 5.184, 2.075], [8.309, 8.073, 2.684], [1.534, 3.04, 5.963], [4.164, 3.492, 6.617], [0.85, 5.123, 10.594], [4.166, 6.145, 4.507], [2.184, 6.095, 8.112], [3.505, 1.703, 4.778], [8.447, 1.614, 2.982], [3.754, 6.123, 10.509], [3.408, 7.564, 2.522], [6.512, 9.133, 7.677], [6.91, 3.365, 6.67], [5.374, 1.373, 10.003], [2.087, 5.354, 3.173], [6.421, 7.526, 4.402], [1.298, 6.436, 5.451], [4.628, 8.041, 6.264], [7.833, 1.179, 5.555], [4.487, 2.292, 1.713], [9.216, 9.38, 8.156], [7.327, 9.993, 3.891], [5.547, 3.875, 4.473], [0.082, 4.882, 7.163], [5.817, 5.679, 6.359], [5.871, 1.341, 3.765], [7.897, 7.392, 9.245], [5.119, 10.581, 5.863], [2.86, 2.546, 10.453]], "Si": [[3.539, 6.063, 3.047], [8.124, 6.236, 10.382], [5.607, 4.089, 6.09], [6.911, 8.577, 3.252], [7.742, 8.974, 8.784], [0.966, 6.242, 7.055], [7.467, 0.864, 4.039], [5.058, 9.405, 7.013], [3.004, 2.433, 6.159], [5.059, 5.382, 0.406], [1.458, 1.722, 10.382], [8.034, 2.192, 6.82], [8.383, 2.595, 1.633], [9.716, 7.578, 2.077], [2.447, 10.645, 8.005], [0.744, 5.722, 4.071], [10.283, 4.101, 10.577], [5.296, 6.876, 5.394], [4.044, 9.042, 2.273], [0.048, 3.709, 6.046], [0.058, 8.908, 8.245], [4.47, 2.428, 0.071], [4.577, 0.524, 4.479]], "Ti": [[1.245, 9.7, 0.603], [5.557, 3.287, 2.801]]}}, "structure_relaxed_by_dft": {"cubic_cell_side_angstrom": 10.71, "positions_angstrom": {"Al": [[7.086, 1.022, 9.747], [2.233, 5.725, 9.774]], "O": [[10.48, 6.643, 3.163], [3.988, 10.11, 3.507], [8.949, 4.87, 9.919], [0.065, 8.79, 1.719], [0.665, 8.82, 9.8], [7.792, 1.507, 8.2], [5.118, 3.895, 10.533], [2.826, 1.289, 7.261], [3.039, 9.555, 1.09], [9.202, 6.791, 0.774], [7.15, 3.573, 2.146], [0.276, 2.746, 9.896], [5.673, 8.757, 2.118], [6.581, 5.98, 0.254], [9.7, 3.515, 1.322], [7.937, 1.818, 0.325], [1.175, 9.847, 7.455], [9.551, 2.751, 6.478], [3.847, 9.766, 8.043], [7.368, 10.009, 9.945], [10.615, 4.408, 4.552], [1.944, 0.43, 9.491], [0.911, 0.803, 0.917], [0.068, 7.475, 7.552], [4.634, 5.205, 2.08], [8.297, 8.056, 2.691], [1.543, 3.061, 5.966], [4.166, 3.48, 6.621], [0.846, 5.133, 10.604], [4.119, 6.153, 4.543], [2.182, 6.062, 8.101], [3.506, 1.685, 4.779], [8.457, 1.562, 2.938], [3.756, 6.108, 10.499], [3.399, 7.581, 2.544], [6.547, 9.137, 7.66], [6.901, 3.328, 6.595], [5.338, 1.374, 9.962], [2.08, 5.369, 3.163], [6.366, 7.527, 4.379], [1.281, 6.437, 5.453], [4.631, 8.027, 6.298], [7.872, 1.136, 5.532], [4.514, 2.246, 1.714], [9.245, 9.4, 8.196], [7.267, 9.984, 3.872], [5.492, 3.904, 4.45], [0.065, 4.886, 7.149], [5.82, 5.663, 6.346], [5.889, 1.372, 3.787], [7.904, 7.407, 9.26], [5.12, 10.575, 5.871], [2.85, 2.577, 10.497]], "Si": [[3.533, 6.077, 3.065], [8.136, 6.251, 10.382], [5.593, 4.074, 6.063], [6.883, 8.561, 3.229], [7.758, 8.99, 8.793], [0.957, 6.237, 7.055], [7.479, 0.851, 4.018], [5.081, 9.4, 7.024], [3.006, 2.425, 6.151], [5.066, 5.389, 0.402], [1.459, 1.729, 10.39], [8.041, 2.169, 6.784], [8.383, 2.576, 1.625], [9.716, 7.589, 2.083], [2.475, 10.645, 8.029], [0.741, 5.726, 4.071], [10.279, 4.104, 10.591], [5.282, 6.87, 5.401], [4.05, 9.045, 2.262], [0.046, 3.713, 6.035], [0.08, 8.915, 8.266], [4.47, 2.412, 0.078], [4.602, 0.528, 4.487]], "Ti": [[1.223, 9.711, 0.622], [5.526, 3.319, 2.775]]}}, "run_times": ["a learned potential's quench at 7 K/ps in LAMMPS, 4 melts to a run, 4 runs (400 to 402 atoms): 5,813 to 5,978 s each on 4 vCPUs (AMD EPYC).", "a learned potential's quench of 6 small cells in LAMMPS (80 atoms): 240 s on 4 vCPUs (AMD EPYC).", "r²SCAN relaxation, 6 runs (80 atoms): 26 to 74 s each on 16 vCPUs (AMD EPYC, Intel Xeon).", "r²SCAN single point, 6 runs (80 atoms): 7 to 11 s each on 16 vCPUs (AMD EPYC, Intel Xeon).", "HSE06 single point, 6 runs (80 atoms): 15 to 43 s each on 16 vCPUs (AMD EPYC, Intel Xeon)."]}